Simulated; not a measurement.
{"reaction": "ZrF4 + SiH(CH3)3 → ZrHF3 + SiF(CH3)3", "what": "Exchange of ligands in the gas: F on Zr changes places with H on the Si of SiH(CH3)3.", "about": "One reaction of two uncharged molecules in the gas. The first is a precursor for atomic layer or chemical vapour deposition, a fragment of one or the product of its earlier exchanges, and the other a co-reactant, etchant, by-product or radical that it may meet. Such reactions run where doses overlap, and are only analogues of those on a surface. The reaction was listed by rule, so the same pair may react faster in another way, and its molecules may never have been made. Each is taken as a monomer, though some, such as BH3 and many of Al's, dimerise. Formulas show which atoms are joined, and no multiple bonds.", "method": {"program": "PySCF 2.15.1, in Gaussian basis sets with density fitting. Elements beyond Kr have scalar-relativistic core potentials, and lighter ones no relativity.", "search": "The learned potential OrbMol-v2 searched each molecule's shapes, conformers and spins. It sought the path from random guesses with the bonds half made, and by drawing the free molecules together, and followed each saddle down on both sides. Isomers of one complex are taken to interconvert freely.", "structures": "The lowest few forms of each molecule and the lowest path's saddles were relaxed in ωB97X-D3(BJ), in def2-TZVP with def2-SVP on C and H. So were that path's intermediates, and the reactants' complex and the deepest one where the potential binds them by over 34 kJ/mol, in one whole spin. That functional also gave the harmonic vibrations (by finite differences), the dipoles, the Mayer bond orders and the Hirshfeld charges, whose free atoms are spherical, spin-restricted Hartree–Fock ones.", "energies": "Single points on those structures in def2-TZVPD, with no counterpoise correction. ωB97M-V is the main method, and each molecule has the spin that is lowest in it. Open shells are unrestricted, and so is a singlet saddle, pair's complex or molecule with a partly filled d shell, where ωB97X-D3(BJ) finds that lower. Those states were tested for stability only in that functional, from which the others start. The d⁰ molecules of Cr, Ru and Os were tested too, unless a doubt says otherwise, but are taken as open shells only where all four functionals prefer that by 8 kJ/mol or more, since exact exchange favours it. Other singlet molecules are restricted and untested. r²SCAN has no exact exchange, and usually puts barriers too low. Spin–orbit coupling is left out, but for the levels of free O, OH and halogen atoms, which are from separate first-order PBE0 runs in our DFT code.", "CCSD(T)": "On restricted Hartree–Fock orbitals with a frozen core, in def2-TZVPP, plus MP2's change on going to def2-QZVPP. It isn't extrapolated to a complete basis. Transition metals' outer s and p shells, and the d shells of Ga to Br and In to I, are correlated in these valence bases with no counterpoise correction, which overbinds their saddles and complexes (by up to 26 kJ/mol, or 39%, in a few tests in MP2).", "thermal_terms": "Ideal gases at 1 bar, of rigid rotors with unscaled harmonic vibrations, each in one conformer. The entropy of modes under about 100 cm⁻¹ is damped by Grimme's formula. All the methods share these terms.", "rates": "Transition-state theory from the free reactants over each saddle, with Eckart's tunnelling. That is in series with their meeting, as hard spheres 5 Å across, and with the products' parting, by detailed balance with such a meeting (or for a single product, with its falling apart at kT/h). They're forward rates, in the limit of high pressure, with any complex in a steady state. An error of 10 kJ/mol changes one eightfold at 300 °C. The shared entropies' error can be tenfold too, and isn't in the spread."}, "known_errors": ["Against measurements on small molecules, ωB97M-V missed three of our five marks. Its reaction enthalpies are off by 7 kJ/mol on average (8%) in 27 cases with no transition metal, which passed, and by 20 (24%) in 14 with one, which missed. Its 16 rates of abstraction are off threefold on average, which passed. Its 12 other rates are off twentyfold, and their changes between like cases by 106%, which missed. The worst are its only two of transition metals: Ti(NMe2)4 with NH3 is ten million times too slow, for no known reason, and Fe(CO)4 with H2, which changes spin, 20,000 times too fast. Its 20 activation energies are off by 7 kJ/mol (42%), which missed. In that order CCSD(T), which lacks that Ti case, is off by 6%, 16%, elevenfold, eightfold and 21%. Four more cases have no calculated rate. Nearly all the rates are of silanes and germanes, and none is of Mo, W, Ru, Rh or Ir, nor of an exchange between centres, a silylation, an addition to an oxo or a transfer of O.", "In 47 random cases with a rate, most of them small, a separate search from other random starts gave one over ten times higher in 1 (2%), by 300,000 times, and over ten times lower in 2.", "DFT refines only the potential's lowest saddle for a stage, unless that fails. "], "molecules": {"ZrF4": {"spin": "singlet", "reacting_bonds": ["Zr–F 1.90 Å, order 0.92"], "charges_e": ["Zr +1.06"], "dipole_D": 0.01, "symmetry_number": 12}, "SiH(CH3)3": {"spin": "singlet", "reacting_bonds": ["Si–H 1.49 Å, order 0.94"], "charges_e": ["Si +0.36"], "dipole_D": 0.64, "symmetry_number": 3}, "ZrHF3": {"spin": "singlet", "reacting_bonds": ["Zr–H 1.85 Å, order 0.97"], "charges_e": ["Zr +0.95"], "dipole_D": 0.03, "symmetry_number": 3}, "SiF(CH3)3": {"spin": "singlet", "reacting_bonds": ["Si–F 1.62 Å, order 1.07"], "charges_e": ["Si +0.45"], "dipole_D": 1.9, "symmetry_number": 3}}, "reaction_enthalpy_at_298_K_kJ_mol": {"ωB97M-V": 61.9, "PW6B95-D3(BJ)": 66.1, "PBE0-D3(BJ)": 69.0, "r²SCAN-D4": 70.4, "CCSD(T)": 66.6, "range": "8.5 kJ/mol, 13% of their mean size", "signs": "agree"}, "of_which_zero_point_kJ_mol": -4.1, "reaction_entropy_at_298_K_J_mol_K": 11.2, "ωB97M-V_reaction_free_energy_at_1_bar_kJ_mol": {"100 °C": 57.7, "200 °C": 56.5, "300 °C": 55.3, "400 °C": 54.0}, "paths": [{"whole_spin": "singlet", "tries": 128, "path": "The lowest found. A lower one may exist.", "stages": [{"saddle_between": "the reactants' complex and the products' complex, by descents on the potential, whose saddle is like this one", "imaginary_mode_cm-1": "149i", "enthalpy_over_the_free_reactants_at_298_K_kJ_mol": {"ωB97M-V": 77.2, "PW6B95-D3(BJ)": 73.6, "PBE0-D3(BJ)": 78.9, "r²SCAN-D4": 75.2, "CCSD(T)": 78.4, "range": "5.3 kJ/mol, 7% of their mean size", "signs": "agree"}, "of_which_zero_point_kJ_mol": 3.8, "entropy_at_298_K_J_mol_K": -157.9, "parting": ["Zr–F 2.12 Å, order 0.42", "Si–H 1.74 Å, order 0.42"], "forming": ["Zr–H 1.95 Å, order 0.49", "Si–F 1.89 Å, order 0.53"], "other_bonds_between_the_two": ["Zr–Si 2.96 Å, order 0.20"], "charge_on_the_first_reactants_atoms_e": -0.12, "structure_Å": "Zr 0.00 0.00 0.00; F 1.28 0.50 1.33; F -0.83 1.52 -0.76; F -1.34 -0.84 1.06; F 1.56 -0.29 -1.40; C 1.55 -2.61 0.33; H 2.15 -3.53 0.37; H 0.60 -2.81 0.84; H 2.12 -1.86 0.91; Si 1.37 -2.16 -1.49; H -0.22 -1.50 -1.22; C 3.06 -2.20 -2.29; H 3.80 -1.61 -1.73; H 3.41 -3.24 -2.35; H 3.02 -1.80 -3.31; C 0.39 -3.41 -2.49; H 1.01 -4.28 -2.75; H 0.05 -2.95 -3.44; H -0.51 -3.75 -1.95"}], "lowest_complexes_found": [{"what": "the reactants' complex", "enthalpy_over_the_free_reactants_at_298_K_kJ_mol": {"ωB97M-V": -29.9, "PW6B95-D3(BJ)": -31.3, "PBE0-D3(BJ)": -29.3, "r²SCAN-D4": -30.6, "range": "2.0 kJ/mol, 7% of their mean size", "signs": "agree"}, "entropy_at_298_K_J_mol_K": -132.1, "parting": ["Zr–F 1.92 Å, order 0.87", "Si–H 1.51 Å, order 0.75"], "forming": ["Zr–H 2.23 Å, order 0.17", "Si–F 3.21 Å, order 0.00"], "charge_on_the_first_reactants_atoms_e": -0.16}]}], "rates": {"°C": [100, 200, 300, 400], "log10_rate_constant_cm3_per_molecule_and_s": {"ωB97M-V": [-25.6, -23.2, -21.7, -20.5], "PW6B95-D3(BJ)": [-25.1, -22.8, -21.3, -20.3], "PBE0-D3(BJ)": [-25.8, -23.4, -21.8, -20.7], "r²SCAN-D4": [-25.3, -23.0, -21.5, -20.4], "CCSD(T)": [-25.7, -23.3, -21.8, -20.6], "range": [0.7, 0.6, 0.5, 0.4]}, "ωB97M-V_log10_chance_per_collision": [-16.1, -13.7, -12.2, -11.2], "ωB97M-V_limited_at_300_°C_by": "a saddle", "ωB97M-V_tunnelling_factor_at_the_highest_saddle": [1.0, 1.0, 1.0, 1.0]}, "run_times": ["search over shapes, conformers and spins, with the learned potential OrbMol-v2, 4 runs (5 to 14 atoms): 16 to 20 s each on 4 vCPUs (AMD EPYC, Intel Xeon).", "ωB97X-D3(BJ) relaxations and vibrations, and single points in four functionals, in PySCF, 2 runs (5 to 14 atoms): 78 to 220 s each on 8 vCPUs (AMD EPYC, Intel Xeon).", "ωB97X-D3(BJ) relaxations and vibrations, and single points in four functionals, in PySCF, 2 runs (5 to 14 atoms): 95 to 213 s each on 4 vCPUs (AMD EPYC, Intel Xeon).", "search for a reaction's path, with the learned potential OrbMol-v2, 2 runs (19 atoms): 517 to 595 s each on 16 vCPUs (AMD EPYC).", "ωB97X-D3(BJ) saddle search and vibrations, and single points in four functionals, in PySCF (19 atoms): 943 s on 16 vCPUs (AMD EPYC).", "ωB97X-D3(BJ) relaxation of a complex, its vibrations, and single points in four functionals, in PySCF (19 atoms): 1,004 s on 16 vCPUs (AMD EPYC).", "CCSD(T) in a triple-zeta basis, and MP2 in that and a quadruple-zeta one, in PySCF (19 atoms): 3,948 s on 32 vCPUs (AMD EPYC).", "CCSD(T) in a triple-zeta basis, and MP2 in that and a quadruple-zeta one, in PySCF, 4 runs (5 to 14 atoms): 114 to 721 s each on 8 vCPUs (AMD EPYC, Intel Xeon)."]}